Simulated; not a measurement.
{"formula": "In2PoS4", "space_group": "I4/m", "property": "effective masses", "method": {"name": "r²SCAN+rVV10 without spin–orbit coupling or phonons, as the bare bands' conductivity masses, averaged over each edge's carriers at 300 K", "program": "The DFT code and BoltzTraP2 26.3.1", "known_error": "In our tests against HSE06 with spin–orbit coupling, r²SCAN's mean masses were 8% off for the electrons of 12 semiconductors and 13% off for the holes of nine, which were mostly too light."}, "notes": ["A carrier's mass is the harmonic mean over directions.", "The distance to the next band is the least at one k-point, among the states within 0.1 eV of the edge.", "Spin–orbit coupling on its heavy atoms can change the masses markedly.", "Coordinates of k are in the reciprocal axes of the conventional cell.", "The remaining notes are on the crystal's structure and ground state.", "Nearly all the compounds of Po from which the hull is built are copies of like elements' compounds, so a missing competing phase is likelier than usual."], "caution": "Some of these results are doubtful; see the notes after them.", "structure": {"cell": {"a": 7.396, "c": 6.743}, "sites": [["In", "4d", 0, 0.5, 0.25], ["Po", "2a", 0, 0, 0], ["S", "8h", 0.1798, 0.3283, 0]], "relaxed_in": "r²SCAN+rVV10", "starting_structure": "a guess, made by putting other elements into another crystal's structure, with its cell estimated from like compounds, by learned potentials and a fit to DFT's volumes"}, "values": {"electron_mass_mₑ": 0.34, "electron_masses_by_direction_mₑ": {"in the ab plane": 0.37, "along c": 0.31}, "electron_density_of_states_mass_mₑ": 0.83, "effective_density_of_conduction_states_at_300_K_per_cm3": 1.9e+19, "conduction_bottom_at": "near k = (0.25, 0.14, 0)", "distance_to_the_next_conduction_band_eV": 0.97, "hole_mass_mₑ": 1.9, "hole_masses_by_direction_mₑ": {"in the ab plane": 1.9, "along c": 2.0}, "hole_density_of_states_mass_mₑ": 4.9, "effective_density_of_valence_states_at_300_K_per_cm3": 2.7e+20, "valence_top_at": "zone-boundary point k = (0.5, 0.5, 0)", "distance_to_the_next_valence_band_eV": 0.76}, "ground_state": {"method": "r²SCAN+rVV10", "program": "dft", "energy_above_hull_meV_per_atom": 14, "magnetic_order": "none"}, "notes_on_the_results": {"notes": ["HSE06 puts the valence top near k = (0, 0, 0.57), so the holes' masses may differ from these.", "The remaining notes are on the crystal's structure and ground state.", "Spin–orbit coupling narrows the gap in r²SCAN+rVV10 little, if at all. In our tests on such compounds of Pb, Bi or Po, that gap was typically 20 to 30% narrower than HSE06's, which may itself be too wide."]}, "run_times": {"this_property": ["r²SCAN+rVV10 single point with band energies, 2 runs (7 atoms, 45 k-points): 9 s (bands at 42 k-points) and 15 s (bands at 2 k-points) on 4 vCPUs.", "r²SCAN+rVV10 single point with band energies, 5 runs (7 atoms, 45 k-points): from 5 s (bands at 258 k-points) to 16 s (bands at 320 k-points) on 16 vCPUs, summing to 65 s.", "BoltzTraP2, band interpolation and Boltzmann transport (7 atoms, 2 bands, 797 irreducible k-points): 29 s on 4 vCPUs (AMD EPYC).", "Together these used 21 vCPU-minutes."]}}